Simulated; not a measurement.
{"formula": "ZnPO3F", "space_group": "P-1", "property": "effective masses", "method": {"name": "r²SCAN without spin–orbit coupling or phonons, as the bare bands' conductivity masses, averaged over each edge's carriers at 300 K", "program": "The DFT code and BoltzTraP2 26.3.1", "known_error": "We have no test on bands as narrow as its holes', whose masses depend strongly on the functional, and whose real carriers often hop as small polarons, while in our tests the electrons' masses of 12 semiconductors were 8% off HSE06's."}, "notes": ["A carrier's mass is the harmonic mean over directions.", "The distance to the next band is the least at one k-point, among the states within 0.1 eV of the edge.", "Values are capped at 50 mₑ. A heavier mass is only rough, and the interpolation's noise can make it far too light.", "Coordinates of k are in the reciprocal axes of the conventional cell.", "The remaining notes are on the crystal's structure and ground state.", "The gap in r²SCAN is typically 20 to 30% too narrow, by our tests."], "values": {"electron_mass_mₑ": 0.54, "electron_masses_by_direction_mₑ": {"at 4° from a": 0.47, "at 13° from the normal to the ac plane": 0.53, "at 21° from c": 0.65}, "electron_density_of_states_mass_mₑ": 0.54, "effective_density_of_conduction_states_at_300_K_per_cm3": 9.9e+18, "conduction_bottom_at": "Γ", "distance_to_the_next_conduction_band_eV": 1.42, "hole_mass_mₑ": 3.5, "hole_masses_by_direction_mₑ": {"at 14° from [01−1]": 2.1, "at 14° from a": 2.6, "at 4° from [1−1−1]": "over 50"}, "hole_density_of_states_mass_mₑ": 4.7, "effective_density_of_valence_states_at_300_K_per_cm3": 2.5e+20, "valence_top_at": "zone-boundary point k = (0.5, 0.5, 0.5)", "distance_to_the_next_valence_band_eV": 0.1}, "structure": {"cell": {"a": 6.357, "b": 9.397, "c": 9.881, "alpha": 64.63, "beta": 73.1, "gamma": 71.95}, "sites": [["Zn", "2i", 0.0013, 0.0922, 0.3241], ["Zn", "2i", 0.2598, 0.3645, 0.2083], ["Zn", "2i", 0.4211, 0.3631, 0.4836], ["P", "2i", 0.0747, 0.7028, 0.4701], ["P", "2i", 0.2634, 0.5508, 0.852], ["P", "2i", 0.433, 0.9898, 0.7459], ["O", "2i", 0.0573, 0.6648, 0.7855], ["O", "2i", 0.072, 0.8635, 0.4734], ["O", "2i", 0.1294, 0.3657, 0.429], ["O", "2i", 0.2584, 0.5339, 0.0101], ["O", "2i", 0.2652, 0.9259, 0.72], ["O", "2i", 0.2946, 0.5821, 0.5018], ["O", "2i", 0.331, 0.1252, 0.2564], ["O", "2i", 0.4483, 0.1611, 0.6497], ["O", "2i", 0.4813, 0.5927, 0.7421], ["F", "2i", 0.0618, 0.7372, 0.3044], ["F", "2i", 0.2595, 0.3841, 0.8562], ["F", "2i", 0.3592, 0.9806, 0.9135]], "relaxed_in": "r²SCAN", "starting_structure": "a guess, made by putting other elements into another crystal's structure, and relaxing or resizing it with learned potentials"}, "ground_state": {"method": "r²SCAN", "program": "dft", "energy_above_hull_meV_per_atom": 0, "magnetic_order": "none"}, "notes_on_the_results": {"notes": ["Holes, whose edge lies at the zone-boundary point k = (0.5, 0.5, 0.5): 2.10 mₑ at 14° from [01−1], 2.64 at 14° from a and 200 at 4° from [1−1−1], with a harmonic mean of 3.49. Their density-of-states mass, with all bands and valleys, is 4.67 mₑ. At the edge's own wavevector, the next band lies 0.23 eV lower. Among the states within 0.1 eV of the edge, that vertical distance falls to about 0.10 eV."]}, "run_times": {"this_property": ["r²SCAN single point with band energies, 5 runs (36 atoms, 24 k-points): from 24 s (bands at 62 k-points) to 64 s (bands at 320 k-points) on 16 vCPUs (AMD EPYC), summing to 3.9 min.", "BoltzTraP2, band interpolation and Boltzmann transport (36 atoms, 5 bands, 588 irreducible k-points): 5 s on 4 vCPUs (Intel Xeon).", "Together these used 63 vCPU-minutes."]}}